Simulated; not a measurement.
{"material": "I-42d AgGaTe₂(101) on I4/mcm BaTe₂(100)", "family": "junctions of semiconductors and insulators", "design": {"substrate": "BaTe2", "film": "AgGaTe2", "fit": 1}, "method": "One abrupt interface between two stoichiometric slabs in vacuum, at 0 K, with the film strained to the substrate. Indices are on the axes of each space group's standard setting. Each crystal was relaxed beforehand in r²SCAN+rVV10 in VASP. The learned potential PET-MAD ranked its faces and endings, and with D3 chose the arrangement, and but for magnetic metals and some other magnets set the film's thinning and inner displacements and each slab's far face, which DFT holds as they are. r²SCAN+rVV10 in our DFT code (PAW, 480 eV, dipole correction) relaxed up to 6 Å on each side of the interface, and the same atoms of each slab alone, for up to three pairs of endings. The values are those of the pair with the highest work of separation less the cost of its two cuts, which is the potential's less what the bare slabs gain in DFT. Band edges are those of the unstrained bulk crystals in HSE06, plus any spin–orbit shift from r²SCAN in VASP, lined up by the atoms' potentials in each slab's middle, and followed to the interface along any field there.", "check_against_measurements": {"summary": "The valence offsets were compared with published measurements on 103 pairs, whatever face was measured, and the conduction offsets on 40, many of them derived from measured gaps. They were 0.91 and 0.93 eV off (root mean square). Half of the valence offsets were within 0.38 eV, but 19 missed by over 1 eV, and the worst by 3.9 eV. Sorted afterwards, those with a face that is said to be made neutral by a partly filled plane, or with a warning of a field, did no better than predicting no change, and those with a gap of over 6 eV were about 1.2 eV off. The work and the dipole are unchecked. About a fifth of the library was added after this comparison: most of its magnets, ordered alloys and semimetals, every crystal of over 24 atoms, and those with Pr, Nd or a noble gas.", "properties": {"valence offset": {"bar": "missed, with a mean error in a change of 0.92 eV, against a bar of 0.35 and 1.76 for predicting no change", "least_change_taken_as_resolved": "0.95 eV"}, "conduction offset": {"bar": "missed, with a mean error in a change of 0.70 eV, against a bar of 0.35 and 1.42 for predicting no change", "least_change_taken_as_resolved": "0.95 eV"}}}, "known_limit": "Our DFT code often warns that a k-mesh, which is shifted off Γ, lacks the crystal's symmetry. For 107 bulk crystals with that warning, the HSE06 gaps were within 0.1 eV of VASP's. Its effect on the slabs is untested.", "warnings": ["Nothing tests how far the two crystals would react in time, or whether this interface could be grown. Other faces, endings or oxygen contents can give very different values."], "caution": "Some of these results are doubtful; see the notes after them.", "substrate": {"formula": "BaTe2", "space_group": "I4/mcm", "lattice_lengths_A": [7.206, 7.206, 8.941], "face": "(100)", "cells_in_the_ending": 1, "outer_planes_before_relaxing": "Te₂, Ba₂ at 1.0 Å, Te₂ at 2.0 Å", "on_the_relaxed_bare_face": "each element's outermost atom lies at a depth of 0.0 Å for Te and 1.1 Å for Ba", "hse06_gap_eV": 1.08, "r2scan_rvv10_gap_without_spin_orbit_coupling_eV": 0.75, "spin_orbit_coupling_included": true, "bare_ionisation_energy_eV": 4.42, "bare_electron_affinity_eV": 3.34}, "film": {"formula": "AgGaTe2", "space_group": "I-42d", "lattice_lengths_A": [6.32, 6.32, 12.068], "face": "(101)", "cells_in_the_ending": 1, "outer_planes_before_relaxing": "Ag, Te at 0.7 Å, Ag at 1.4 Å, Te at 2.2 Å", "on_the_relaxed_bare_face": "each element's outermost atom lies at a depth of 0.0 Å for Te, 0.7 Å for Ag and 2.3 Å for Ga", "note": "The lattice lengths are the unstrained crystal's, and the bare levels the strained film's.", "hse06_gap_eV": 1.06, "r2scan_rvv10_gap_without_spin_orbit_coupling_eV": 0.77, "spin_orbit_coupling_included": true, "bare_ionisation_energy_eV": 5.13, "bare_electron_affinity_eV": 4.07}, "fit": "3 cells of AgGaTe₂(101) on 2 of BaTe₂(100), with [11-1] along [010], in 128.9 Å² and 180 atoms; the film is strained by +4.2% and −4.2% in the plane and −0.2% along its normal", "values": {"valence_offset_eV": -0.28, "conduction_offset_eV": -0.3, "work_of_separation_J_per_m2": 0.51, "shortest_distance_across_A": 2.74, "interface_dipole_eV": 0.42, "alignment": "staggered (type II), with the lower conduction edge in AgGaTe₂ and the higher valence edge in BaTe₂"}, "standard_errors": {}, "definitions": {"valence_offset_eV": "The film's valence edge less the substrate's.", "conduction_offset_eV": "The film's conduction edge less the substrate's.", "work_of_separation_J_per_m2": "The energy to part the interface into two relaxed slabs, with the film still strained.", "shortest_distance_across_A": "The shortest distance between an atom of the substrate and one of the film.", "interface_dipole_eV": "How far joining raises the film's levels against the substrate's, from where a common vacuum level puts them."}, "search": ["the learned potential PET-MAD, with D3's dispersion, relaxed 32 placings of 2 pairs of endings, and has a work of separation of 0.48 J/m² for this one", "BaTe₂ ends, before relaxing and in one cell of its face, in Te₂, Ba₂ at 1.0 Å, Te₂ at 2.0 Å", "AgGaTe₂ ends, before relaxing and in one cell of its face, in Ag, Te at 0.7 Å, Ag at 1.4 Å, Te at 2.2 Å"], "other_endings": ["in the same DFT with AgGaTe₂ ending in Te, Ga at 0.6 Å, Te at 1.3 Å, Ga at 2.0 Å, which ranks 0.07 J/m² behind: valence offset −0.26 eV, conduction offset −0.28 eV, dipole +0.57 eV and work of separation 0.48 J/m², with a bare ionisation energy of 5.25 eV for AgGaTe₂ and Ga–Te nearest across (its joined cell's furthest atom, of Te, moved 1.08 Å; less sure, for next to no gap in the joined cell)"], "bonding": "shortest distance across 2.74 Å (Ag–Te, the film's atom first); contacts within 1.17 times their covalent radii and 0.7 Å of both atoms' shortest: Ag–Te 3.9 per nm² at 2.74–2.93 Å, Te–Ba 3.1 per nm² at 3.42–3.88 Å", "structure": {"cell_A": [[7.206, 0.0, 0.0], [0.0, 17.881, 0.0], [0.0, 0.0, 60.48]], "symbols": "Te Te Ba Ba Te Te Te Te Ba Ba Te Te Te Te Ba Ba Te Te Te Te Ba Ba Te Te Te Te Ba Ba Te Te Te Te Ba Ba Te Te Te Te Ba Ba Te Te Te Te Ba Ba Te Te Te Te Ba Ba Te Te Te Te Ba Ba Te Te Te Te Ba Ba Te Te Te Te Ba Ba Te Te Te Te Ba Ba Te Te Te Te Ba Ba Te Te Te Ga Te Ga Te Ag Te Ag Te Ga Te Ga Te Ag Te Ag Te Ga Te Ga Te Ag Te Ag Te Ga Te Ga Te Ag Te Ag Te Ga Te Ga Te Ag Te Ag Te Ga Te Ga Te Ag Te Ag Te Ga Te Ga Te Ag Te Ag Te Ga Te Ga Te Ag Te Ag Te Ga Te Ga Te Ag Te Ag Te Ga Te Ga Te Ag Te Ag Te Ga Te Ga Te Ag Te Ag Te Ga Te Ga Te Ag Te Ag", "substrate_atoms": 84, "positions_from_the_learned_potential_A": [[4.72, 4.47, 6.99], [2.49, 0.01, 7.0], [7.21, 2.24, 8.15], [0.0, 6.71, 8.15], [2.7, 4.47, 8.9], [4.51, 8.94, 8.9], [0.95, 17.88, 10.65], [6.25, 4.48, 10.65], [3.6, 6.71, 11.62], [3.6, 2.23, 11.62], [6.22, 8.94, 12.63], [0.99, 4.47, 12.63], [4.59, 4.47, 14.26], [2.62, 0.0, 14.26], [0.0, 2.24, 15.25], [0.0, 6.71, 15.25], [2.62, 4.47, 16.24], [4.59, 0.0, 16.24], [0.99, 0.0, 17.87], [6.22, 4.47, 17.87], [3.6, 6.71, 18.85], [3.6, 2.24, 18.85], [6.22, 0.0, 19.84], [0.99, 4.47, 19.84], [4.59, 4.47, 21.47], [2.62, 0.0, 21.47], [0.0, 2.24, 22.46], [0.0, 6.71, 22.46], [2.62, 4.47, 23.44], [4.59, 0.0, 23.44], [0.99, 0.0, 25.07], [6.22, 4.47, 25.07], [3.62, 6.72, 26.07], [3.57, 2.26, 26.05], [6.16, 0.1, 26.98], [0.96, 4.42, 27.05], [4.48, 4.49, 28.75], [2.52, 0.06, 28.7], [7.07, 2.27, 29.69], [0.07, 6.58, 29.58], [2.44, 4.41, 30.65], [4.49, 0.09, 30.71], [4.72, 13.41, 6.99], [2.49, 8.95, 7.0], [7.21, 11.18, 8.15], [0.0, 15.65, 8.15], [2.7, 13.41, 8.9], [4.51, 17.88, 8.9], [0.95, 8.94, 10.65], [6.25, 13.42, 10.65], [3.6, 15.65, 11.62], [3.6, 11.18, 11.62], [6.22, 17.88, 12.63], [0.99, 13.41, 12.63], [4.59, 13.41, 14.26], [2.62, 8.94, 14.26], [0.0, 11.18, 15.25], [0.0, 15.65, 15.25], [2.62, 13.41, 16.24], [4.59, 8.94, 16.24], [0.99, 8.94, 17.87], [6.22, 13.41, 17.87], [3.6, 15.65, 18.85], [3.6, 11.18, 18.85], [6.22, 8.94, 19.84], [0.99, 13.41, 19.84], [4.59, 13.41, 21.47], [2.62, 8.94, 21.47], [0.0, 11.18, 22.46], [0.0, 15.65, 22.46], [2.62, 13.41, 23.44], [4.59, 8.94, 23.44], [0.99, 8.94, 25.07], [6.22, 13.41, 25.07], [3.59, 15.62, 26.1], [3.62, 11.15, 26.07], [6.39, 9.0, 27.23], [0.95, 13.39, 27.08], [4.62, 13.27, 28.77], [2.65, 8.9, 28.76], [0.29, 11.27, 29.81], [7.0, 15.71, 29.43], [2.53, 14.0, 30.49], [4.92, 8.91, 30.41], [5.63, 1.22, 53.49], [6.91, 3.07, 52.27], [7.05, 9.03, 52.62], [3.26, 5.32, 51.66], [5.75, 4.88, 50.87], [6.95, 7.4, 50.38], [4.62, 0.48, 49.5], [5.77, 2.93, 48.89], [5.96, 8.46, 47.99], [2.27, 4.84, 47.42], [4.74, 4.41, 46.71], [5.93, 6.68, 46.03], [1.16, 6.06, 45.39], [4.73, 2.53, 44.68], [0.06, 1.81, 43.9], [1.17, 4.29, 43.28], [3.74, 3.78, 42.4], [4.86, 6.12, 41.84], [0.11, 5.69, 41.12], [1.3, 7.96, 40.44], [6.15, 1.39, 39.8], [0.11, 3.81, 39.09], [0.25, 9.06, 38.31], [3.76, 5.57, 37.69], [6.34, 5.04, 36.79], [0.24, 7.37, 36.21], [5.32, 1.07, 35.44], [6.58, 3.38, 34.75], [6.24, 8.7, 34.26], [5.09, 17.04, 33.43], [5.95, 4.32, 32.42], [5.12, 6.94, 32.35], [3.23, 7.18, 53.49], [4.5, 9.03, 52.27], [4.65, 14.99, 52.62], [0.86, 11.28, 51.66], [3.34, 10.84, 50.87], [4.55, 13.36, 50.38], [2.22, 6.44, 49.5], [3.36, 8.89, 48.89], [3.55, 14.42, 47.99], [7.08, 10.8, 47.42], [2.33, 10.37, 46.71], [3.52, 12.64, 46.03], [5.97, 12.02, 45.39], [2.33, 8.49, 44.68], [4.87, 7.77, 43.9], [5.98, 10.25, 43.28], [1.34, 9.74, 42.4], [2.46, 12.08, 41.84], [4.92, 11.65, 41.12], [6.11, 13.92, 40.44], [3.75, 7.35, 39.8], [4.91, 9.77, 39.09], [5.05, 15.02, 38.31], [1.35, 11.53, 37.69], [3.91, 11.02, 36.83], [4.97, 13.38, 36.26], [2.71, 6.84, 35.43], [3.74, 9.24, 34.88], [3.91, 14.58, 34.2], [3.28, 4.99, 33.31], [2.48, 9.84, 32.69], [2.89, 12.47, 32.74], [0.83, 13.14, 53.49], [2.1, 14.99, 52.27], [2.24, 3.07, 52.62], [5.66, 17.24, 51.66], [0.94, 16.8, 50.87], [2.15, 1.44, 50.38], [7.02, 12.4, 49.5], [0.96, 14.85, 48.89], [1.15, 2.5, 47.99], [4.68, 16.76, 47.42], [7.14, 16.33, 46.71], [1.12, 0.72, 46.03], [3.56, 0.1, 45.39], [7.13, 14.45, 44.68], [2.47, 13.73, 43.9], [3.57, 16.21, 43.28], [6.14, 15.7, 42.4], [0.05, 0.16, 41.84], [2.52, 17.61, 41.12], [3.71, 2.0, 40.44], [1.34, 13.31, 39.8], [2.51, 15.73, 39.09], [2.65, 3.1, 38.31], [6.16, 17.49, 37.69], [1.6, 17.09, 36.86], [2.87, 1.46, 36.27], [0.29, 13.2, 35.68], [1.51, 15.42, 34.85], [1.87, 2.68, 34.21], [0.6, 11.03, 34.2], [0.52, 16.42, 32.68], [2.52, 0.47, 32.62]], "relaxed_positions_A": [[4.72, 4.47, 6.99], [2.49, 0.01, 7.0], [7.21, 2.24, 8.15], [0.0, 6.71, 8.15], [2.7, 4.47, 8.9], [4.51, 8.94, 8.9], [0.95, 17.88, 10.65], [6.25, 4.48, 10.65], [3.6, 6.71, 11.62], [3.6, 2.23, 11.62], [6.22, 8.94, 12.63], [0.99, 4.47, 12.63], [4.59, 4.47, 14.26], [2.62, 0.0, 14.26], [0.0, 2.24, 15.25], [0.0, 6.71, 15.25], [2.62, 4.47, 16.24], [4.59, 0.0, 16.24], [0.99, 0.0, 17.87], [6.22, 4.47, 17.87], [3.6, 6.71, 18.85], [3.6, 2.24, 18.85], [6.22, 0.0, 19.84], [0.99, 4.47, 19.84], [4.59, 4.47, 21.47], [2.62, 0.0, 21.47], [0.0, 2.24, 22.46], [0.0, 6.71, 22.46], [2.62, 4.47, 23.44], [4.59, 0.0, 23.44], [0.99, 0.0, 25.07], [6.22, 4.47, 25.07], [3.63, 6.73, 26.1], [3.57, 2.27, 26.06], [6.16, 0.11, 26.98], [0.96, 4.43, 27.08], [4.52, 4.49, 28.74], [2.54, 0.06, 28.71], [7.09, 2.26, 29.72], [0.11, 6.6, 29.61], [2.46, 4.39, 30.63], [4.49, 0.1, 30.73], [4.72, 13.41, 6.99], [2.49, 8.95, 7.0], [7.21, 11.18, 8.15], [0.0, 15.65, 8.15], [2.7, 13.41, 8.9], [4.51, 17.88, 8.9], [0.95, 8.94, 10.65], [6.25, 13.42, 10.65], [3.6, 15.65, 11.62], [3.6, 11.18, 11.62], [6.22, 17.88, 12.63], [0.99, 13.41, 12.63], [4.59, 13.41, 14.26], [2.62, 8.94, 14.26], [0.0, 11.18, 15.25], [0.0, 15.65, 15.25], [2.62, 13.41, 16.24], [4.59, 8.94, 16.24], [0.99, 8.94, 17.87], [6.22, 13.41, 17.87], [3.6, 15.65, 18.85], [3.6, 11.18, 18.85], [6.22, 8.94, 19.84], [0.99, 13.41, 19.84], [4.59, 13.41, 21.47], [2.62, 8.94, 21.47], [0.0, 11.18, 22.46], [0.0, 15.65, 22.46], [2.62, 13.41, 23.44], [4.59, 8.94, 23.44], [0.99, 8.94, 25.07], [6.22, 13.41, 25.07], [3.59, 15.61, 26.11], [3.63, 11.13, 26.08], [6.41, 8.99, 27.25], [0.95, 13.38, 27.09], [4.6, 13.24, 28.76], [2.67, 8.9, 28.78], [0.31, 11.25, 29.86], [6.95, 15.69, 29.41], [2.53, 14.05, 30.47], [4.93, 8.89, 30.41], [5.62, 1.22, 53.49], [6.9, 3.06, 52.27], [7.04, 9.03, 52.62], [3.25, 5.32, 51.66], [5.74, 4.88, 50.87], [6.94, 7.4, 50.38], [4.61, 0.48, 49.5], [5.76, 2.93, 48.89], [5.95, 8.46, 47.99], [2.26, 4.84, 47.42], [4.73, 4.41, 46.71], [5.92, 6.68, 46.03], [1.15, 6.06, 45.39], [4.72, 2.53, 44.68], [0.05, 1.81, 43.9], [1.16, 4.29, 43.28], [3.73, 3.78, 42.4], [4.85, 6.12, 41.84], [0.11, 5.69, 41.12], [1.29, 7.96, 40.44], [6.14, 1.38, 39.8], [0.1, 3.81, 39.09], [0.24, 9.06, 38.31], [3.75, 5.57, 37.69], [6.33, 5.04, 36.8], [0.22, 7.37, 36.21], [5.31, 1.08, 35.44], [6.57, 3.39, 34.75], [6.2, 8.71, 34.27], [5.08, 17.03, 33.43], [5.93, 4.32, 32.43], [5.13, 6.94, 32.38], [3.22, 7.18, 53.49], [4.49, 9.02, 52.27], [4.64, 14.99, 52.62], [0.85, 11.28, 51.66], [3.33, 10.84, 50.87], [4.54, 13.36, 50.38], [2.21, 6.44, 49.5], [3.36, 8.89, 48.89], [3.55, 14.42, 47.99], [7.07, 10.8, 47.42], [2.32, 10.37, 46.71], [3.51, 12.64, 46.03], [5.96, 12.02, 45.39], [2.32, 8.49, 44.68], [4.86, 7.77, 43.9], [5.97, 10.25, 43.28], [1.33, 9.74, 42.4], [2.45, 12.08, 41.84], [4.91, 11.65, 41.12], [6.1, 13.92, 40.44], [3.74, 7.35, 39.8], [4.9, 9.77, 39.09], [5.04, 15.02, 38.31], [1.35, 11.53, 37.69], [3.9, 11.04, 36.84], [4.97, 13.39, 36.26], [2.69, 6.86, 35.44], [3.71, 9.25, 34.88], [3.9, 14.57, 34.2], [3.25, 5.01, 33.32], [2.46, 9.87, 32.69], [2.86, 12.5, 32.7], [0.82, 13.14, 53.49], [2.09, 14.99, 52.27], [2.23, 3.07, 52.62], [5.65, 17.24, 51.66], [0.93, 16.8, 50.87], [2.14, 1.44, 50.38], [7.01, 12.4, 49.5], [0.95, 14.85, 48.89], [1.14, 2.5, 47.99], [4.67, 16.76, 47.42], [7.13, 16.33, 46.71], [1.11, 0.72, 46.03], [3.56, 0.1, 45.39], [7.12, 14.45, 44.68], [2.46, 13.73, 43.9], [3.56, 16.21, 43.28], [6.13, 15.7, 42.4], [0.05, 0.16, 41.84], [2.51, 17.61, 41.12], [3.7, 2.0, 40.44], [1.34, 13.31, 39.8], [2.5, 15.73, 39.09], [2.64, 3.09, 38.31], [6.15, 17.49, 37.69], [1.6, 17.1, 36.86], [2.86, 1.46, 36.27], [0.28, 13.19, 35.66], [1.5, 15.43, 34.84], [1.87, 2.69, 34.21], [0.56, 11.04, 34.17], [0.51, 16.43, 32.66], [2.52, 0.47, 32.64]], "largest_force_eV_per_A": 0.035}, "notes_on_the_results": {"warnings": ["The joined cell has rearranged, moving an atom of Ag in AgGaTe₂ by 1.3 Å, and another search could end elsewhere."]}, "run_times": ["structure search with the learned potential PET-MAD and D3 (180 atoms): 411 s on 16 vCPUs (Intel Xeon).", "r²SCAN+rVV10 potentials and edges of a bulk crystal in our DFT code, 2 runs (6 to 8 atoms): 8 to 13 s each on 16 vCPUs (AMD EPYC, Intel Xeon).", "HSE06 band edges of a bulk crystal in our DFT code, 2 runs (6 to 8 atoms): 13 to 25 s each on 16 vCPUs (AMD EPYC).", "r²SCAN+rVV10 relaxation of a slab in our DFT code, 5 runs (84 to 180 atoms): 115 to 1,599 s each on 16 vCPUs (AMD EPYC, Intel Xeon).", "r²SCAN+rVV10 single point of a slab in our DFT code, 2 runs (180 atoms): 362 to 959 s each on 60 vCPUs (AMD EPYC, Intel Xeon).", "r²SCAN+rVV10 single point of a slab in our DFT code, 3 runs (84 to 96 atoms): 171 to 401 s each on 16 vCPUs (AMD EPYC, Intel Xeon)."]}